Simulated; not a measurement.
{"material": "Pna2₁ LiB₃O₅(100) on Fd-3m C(110)", "family": "junctions of semiconductors and insulators", "design": {"substrate": "C", "film": "LiB3O5", "fit": 1}, "method": "One abrupt interface between two stoichiometric slabs in vacuum, at 0 K, with the film strained to the substrate. Indices are on the axes of each space group's standard setting. Each crystal was relaxed beforehand in r²SCAN+rVV10 in VASP. The learned potential PET-MAD ranked its faces and endings, and with D3 chose the arrangement, and but for magnetic metals and some other magnets set the film's thinning and inner displacements and each slab's far face, which DFT holds as they are. r²SCAN+rVV10 in our DFT code (PAW, 480 eV, dipole correction) relaxed up to 6 Å on each side of the interface, and the same atoms of each slab alone, for up to three pairs of endings. The values are those of the pair with the highest work of separation less the cost of its two cuts, which is the potential's less what the bare slabs gain in DFT. A bare slab of diamond, Si, Ge or SiC is then run again, as a single point, from alternating spins on its atoms that lack a fourth neighbour. If that lowers it by over 0.02 J/m², the joined cell is run from the same start. A cell that spin lowers by over 0.005 J/m², and leaves with a force of over 0.3 eV/Å, is relaxed again with it, and each cell's lowest state counts. That is done for the first pair of endings, and for any other that trails it by less than the first's bare slabs gain plus 0.15 J/m², and their ranking then counts each joined cell's gain too. Band edges are those of the unstrained bulk crystals in HSE06, plus any spin–orbit shift, lined up by the atoms' potentials in each slab's middle, and followed to the interface along any field there.", "check_against_measurements": {"summary": "The valence offsets were compared with published measurements on 103 pairs, whatever face was measured, and the conduction offsets on 40, many of them derived from measured gaps. They were 0.91 and 0.93 eV off (root mean square). Half of the valence offsets were within 0.38 eV, but 19 missed by over 1 eV, and the worst by 3.9 eV. Sorted afterwards, those with a face that is said to be made neutral by a partly filled plane, or with a warning of a field, did no better than predicting no change, and those with a gap of over 6 eV were about 1.2 eV off. The work and the dipole are unchecked. About a fifth of the library was added after this comparison: most of its magnets, ordered alloys and semimetals, every crystal of over 24 atoms, and those with Pr, Nd or a noble gas.", "properties": {"valence offset": {"bar": "missed, with a mean error in a change of 0.92 eV, against a bar of 0.35 and 1.76 for predicting no change", "least_change_taken_as_resolved": "0.95 eV"}, "conduction offset": {"bar": "missed, with a mean error in a change of 0.70 eV, against a bar of 0.35 and 1.42 for predicting no change", "least_change_taken_as_resolved": "0.95 eV"}}}, "known_limit": "Our DFT code often warns that a k-mesh, which is shifted off Γ, lacks the crystal's symmetry. For 107 bulk crystals with that warning, the HSE06 gaps were within 0.1 eV of VASP's. Its effect on the slabs is untested.", "warnings": ["Only those faces of LiB₃O₅ that have small cells were tried, so it may have one of lower energy.", "Nothing tests how far the two crystals would react in time, or whether this interface could be grown. Other faces, endings or oxygen contents can give very different values."], "caution": "Some of these results are doubtful; see the notes after them.", "substrate": {"formula": "C", "space_group": "Fd-3m", "lattice_lengths_A": [3.559, 3.559, 3.559], "face": "(110)", "cells_in_the_ending": 1, "outer_planes_before_relaxing": "C₂, C₂ at 1.3 Å, C₂ at 2.5 Å", "hse06_gap_eV": 5.3, "r2scan_rvv10_gap_without_spin_orbit_coupling_eV": 4.34, "spin_orbit_coupling_included": false, "bare_ionisation_energy_eV": 6.66, "bare_electron_affinity_eV": 1.36}, "film": {"formula": "LiB3O5", "space_group": "Pna2_1", "lattice_lengths_A": [8.302, 7.328, 5.168], "face": "(100)", "cells_in_the_ending": 1, "outer_planes_before_relaxing": "O, B at 0.4 Å, BO at 0.7 Å, LiO₂ at 1.2 Å (the cut goes through a plane of O₂, and leaves it partly filled, with O)", "on_the_relaxed_bare_face": "each element's outermost atom lies at a depth of 0.0 Å for O, 0.6 Å for B and 1.3 Å for Li", "note": "The lattice lengths are the unstrained crystal's, and the bare levels the strained film's.", "hse06_gap_eV": 8.42, "r2scan_rvv10_gap_without_spin_orbit_coupling_eV": 7.15, "spin_orbit_coupling_included": false, "bare_ionisation_energy_eV": 8.56, "bare_electron_affinity_eV": 0.15}, "fit": "1 cell of LiB₃O₅(100) on 4 of C(110), with [001] along [1-10], in 35.8 Å² and 186 atoms; the film is strained by −2.6% and −2.9% in the plane and +2.9% along its normal", "values": {"valence_offset_eV": -2.21, "conduction_offset_eV": 0.9, "work_of_separation_J_per_m2": 0.74, "shortest_distance_across_A": 1.48, "interface_dipole_eV": -0.31, "alignment": "straddling (type I), with the lower conduction edge in C and the higher valence edge in C"}, "standard_errors": {"work_of_separation_J_per_m2": 0.13, "valence_offset_eV": 1.08, "conduction_offset_eV": 1.08, "interface_dipole_eV": 1.25, "shortest_distance_across_A": 0.01}, "definitions": {"valence_offset_eV": "The film's valence edge less the substrate's.", "conduction_offset_eV": "The film's conduction edge less the substrate's.", "work_of_separation_J_per_m2": "The energy to part the interface into two relaxed slabs, with the film still strained.", "shortest_distance_across_A": "The shortest distance between an atom of the substrate and one of the film.", "interface_dipole_eV": "How far joining raises the film's levels against the substrate's, from where a common vacuum level puts them.", "standard_errors": "Rough allowances for tied endings, a field in a slab, charge in r²SCAN's bands or a semimetal's gap on the k-mesh. They aren't statistical, and leave out the method's own error."}, "search": ["the learned potential PET-MAD, with D3's dispersion, relaxed 32 placings of 2 pairs of endings, and has a work of separation of 0.83 J/m² for this one", "C ends, before relaxing and in one cell of its face, in C₂, C₂ at 1.3 Å, C₂ at 2.5 Å", "LiB₃O₅ ends, before relaxing and in one cell of its face, in O, B at 0.4 Å, BO at 0.7 Å, LiO₂ at 1.2 Å (the cut goes through a plane of O₂, and leaves it partly filled, with O)", "the far face of C, away from the interface, is capped with hydrogen, which the count of atoms includes"], "other_endings": null, "bonding": "shortest distance across 1.48 Å (O–C, the film's atom first); contacts within 1.17 times their covalent radii and 0.7 Å of both atoms' shortest: O–C 2.8 per nm² at 1.48 Å, B–C 2.8 per nm² at 1.67 Å", "structure": {"cell_A": [[5.033, 0.0, 0.0], [0.0, 7.118, 0.0], [0.0, 0.0, 50.4]], "symbols": "C C C C C C C C C C C C C C C C C C C C C C H H C C C C C C C C C C C C C C C C C C C C C C H H C C C C C C C C C C C C C C C C C C C C C C H H C C C C C C C C C C C C C C C C C C C C C C H H O B B O O O Li O B B O Li O O O B B O O B B O O O Li O B B O Li O O O B B O O B B O O O Li O B B O Li O O O B B O O B B O O O Li O B B O Li O O O B B O O B B O O O Li O B B O Li O O O B B O", "substrate_atoms": 96, "positions_from_the_learned_potential_A": [[1.26, 2.65, 8.25], [5.03, 1.8, 8.25], [5.03, 0.89, 9.48], [1.26, 0.0, 9.48], [1.26, 2.67, 10.74], [0.0, 1.78, 10.74], [0.0, 0.89, 11.99], [1.26, 0.0, 11.99], [1.26, 2.67, 13.25], [0.0, 1.78, 13.25], [0.0, 0.89, 14.51], [1.26, 0.0, 14.51], [1.26, 2.67, 15.76], [0.0, 1.78, 15.76], [0.0, 0.89, 17.02], [1.26, 0.0, 17.02], [1.26, 2.67, 18.27], [5.03, 1.78, 18.28], [5.03, 0.88, 19.55], [1.26, 0.03, 19.58], [1.27, 2.6, 20.67], [5.03, 1.83, 20.78], [1.26, 3.25, 7.34], [5.03, 1.2, 7.34], [1.26, 6.21, 8.25], [5.03, 5.36, 8.25], [5.03, 4.44, 9.48], [1.26, 3.56, 9.48], [1.26, 6.23, 10.74], [0.0, 5.34, 10.74], [0.0, 4.45, 11.99], [1.26, 3.56, 11.99], [1.26, 6.23, 13.25], [0.0, 5.34, 13.25], [0.0, 4.45, 14.51], [1.26, 3.56, 14.51], [1.26, 6.23, 15.76], [0.0, 5.34, 15.76], [0.0, 4.45, 17.02], [1.26, 3.56, 17.02], [1.26, 6.23, 18.28], [5.03, 5.34, 18.27], [5.02, 4.43, 19.55], [1.25, 3.58, 19.56], [1.26, 6.07, 20.65], [0.0, 5.43, 20.62], [1.26, 6.81, 7.34], [5.03, 4.76, 7.34], [3.77, 2.65, 8.25], [2.52, 1.8, 8.25], [2.52, 0.89, 9.48], [3.77, 0.0, 9.48], [3.77, 2.67, 10.74], [2.52, 1.78, 10.74], [2.52, 0.89, 11.99], [3.77, 0.0, 11.99], [3.77, 2.67, 13.25], [2.52, 1.78, 13.25], [2.52, 0.89, 14.51], [3.77, 0.0, 14.51], [3.77, 2.67, 15.76], [2.52, 1.78, 15.76], [2.52, 0.89, 17.02], [3.77, 0.0, 17.02], [3.77, 2.67, 18.27], [2.51, 1.78, 18.28], [2.52, 0.86, 19.58], [3.77, 0.01, 19.55], [3.76, 2.62, 20.7], [2.52, 1.95, 20.64], [3.77, 3.25, 7.34], [2.52, 1.2, 7.34], [3.77, 6.21, 8.25], [2.52, 5.36, 8.25], [2.52, 4.44, 9.48], [3.77, 3.56, 9.48], [3.77, 6.23, 10.74], [2.52, 5.34, 10.74], [2.52, 4.45, 11.99], [3.77, 3.56, 11.99], [3.77, 6.23, 13.25], [2.52, 5.34, 13.25], [2.52, 4.45, 14.51], [3.77, 3.56, 14.51], [3.77, 6.23, 15.76], [2.52, 5.34, 15.76], [2.52, 4.45, 17.02], [3.77, 3.56, 17.02], [3.77, 6.23, 18.28], [2.52, 5.34, 18.28], [2.52, 4.43, 19.56], [3.78, 3.57, 19.55], [3.78, 6.2, 20.84], [2.51, 5.41, 20.68], [3.77, 6.81, 7.34], [2.52, 4.76, 7.34], [2.41, 6.63, 43.06], [1.47, 0.3, 42.45], [2.54, 5.42, 42.38], [3.81, 4.91, 42.14], [2.0, 1.54, 41.99], [0.24, 7.02, 42.1], [0.85, 3.1, 41.71], [1.33, 4.86, 41.9], [0.04, 5.67, 41.6], [3.0, 1.25, 41.04], [3.96, 2.21, 40.76], [3.63, 4.16, 40.33], [2.99, 0.09, 40.38], [4.82, 5.66, 40.16], [0.91, 2.8, 39.78], [4.96, 1.87, 39.84], [4.09, 6.72, 39.51], [4.98, 0.72, 39.15], [2.42, 4.33, 38.88], [1.48, 3.28, 38.54], [2.43, 5.48, 38.18], [3.48, 6.34, 38.23], [2.24, 2.21, 37.85], [0.41, 3.71, 37.65], [1.16, 0.62, 37.55], [1.4, 5.81, 37.31], [0.48, 4.83, 36.92], [3.0, 2.5, 36.76], [3.92, 1.52, 36.38], [3.67, 6.72, 36.13], [2.92, 3.62, 36.03], [4.75, 5.12, 35.83], [0.95, 0.98, 35.53], [4.96, 1.87, 35.54], [4.01, 4.05, 35.14], [4.96, 2.98, 34.8], [2.44, 6.54, 34.62], [1.5, 0.49, 34.28], [2.44, 5.42, 33.88], [3.47, 4.54, 33.88], [2.24, 1.56, 33.59], [0.4, 0.07, 33.39], [1.16, 3.16, 33.28], [1.4, 5.08, 33.03], [0.48, 6.06, 32.66], [3.0, 1.28, 32.49], [3.92, 2.26, 32.11], [3.67, 4.18, 31.87], [2.93, 0.15, 31.76], [4.75, 5.78, 31.56], [0.95, 2.8, 31.26], [4.96, 1.91, 31.27], [4.01, 6.84, 30.87], [4.96, 0.79, 30.53], [2.44, 4.35, 30.35], [1.5, 3.28, 30.01], [2.44, 5.47, 29.61], [3.47, 6.36, 29.61], [2.24, 2.21, 29.31], [0.41, 3.71, 29.11], [1.16, 0.62, 29.01], [1.4, 5.81, 28.77], [0.48, 4.83, 28.38], [3.0, 2.5, 28.22], [3.92, 1.52, 27.84], [3.67, 6.72, 27.59], [2.92, 3.62, 27.49], [4.74, 5.13, 27.29], [0.96, 1.01, 26.96], [4.96, 1.87, 26.99], [4.0, 4.06, 26.61], [4.97, 3.02, 26.29], [2.42, 6.52, 26.11], [1.64, 0.59, 25.72], [2.42, 5.46, 25.31], [3.37, 4.49, 25.36], [2.54, 1.54, 25.17], [0.56, 0.26, 24.73], [1.55, 3.22, 25.2], [1.42, 5.2, 24.38], [0.5, 6.21, 24.08], [2.75, 1.63, 23.74], [4.02, 2.46, 23.55], [3.53, 4.26, 23.26], [2.82, 0.45, 22.93], [4.59, 5.96, 23.13], [1.44, 2.46, 23.37], [0.2, 1.97, 23.15], [3.92, 6.98, 22.3], [0.04, 1.01, 22.02]], "relaxed_positions_A": [[1.26, 2.65, 8.25], [5.03, 1.8, 8.25], [5.03, 0.89, 9.48], [1.26, 0.0, 9.48], [1.26, 2.67, 10.74], [0.0, 1.78, 10.74], [0.0, 0.89, 11.99], [1.26, 0.0, 11.99], [1.26, 2.67, 13.25], [0.0, 1.78, 13.25], [0.0, 0.89, 14.51], [1.26, 0.0, 14.51], [1.26, 2.67, 15.76], [0.0, 1.78, 15.76], [0.0, 0.89, 17.02], [1.26, 0.0, 17.02], [1.26, 2.67, 18.27], [5.03, 1.78, 18.28], [5.03, 0.87, 19.55], [1.26, 0.02, 19.58], [1.27, 2.61, 20.67], [5.03, 1.81, 20.78], [1.26, 3.25, 7.34], [5.03, 1.2, 7.34], [1.26, 6.21, 8.25], [5.03, 5.36, 8.25], [5.03, 4.44, 9.48], [1.26, 3.56, 9.48], [1.26, 6.23, 10.74], [0.0, 5.34, 10.74], [0.0, 4.45, 11.99], [1.26, 3.56, 11.99], [1.26, 6.23, 13.25], [0.0, 5.34, 13.25], [0.0, 4.45, 14.51], [1.26, 3.56, 14.51], [1.26, 6.23, 15.76], [0.0, 5.34, 15.76], [0.0, 4.45, 17.02], [1.26, 3.56, 17.02], [1.26, 6.22, 18.28], [5.03, 5.34, 18.27], [5.02, 4.43, 19.54], [1.25, 3.58, 19.54], [1.26, 6.1, 20.69], [0.01, 5.39, 20.68], [1.26, 6.81, 7.34], [5.03, 4.76, 7.34], [3.77, 2.65, 8.25], [2.52, 1.8, 8.25], [2.52, 0.89, 9.48], [3.77, 0.0, 9.48], [3.77, 2.67, 10.74], [2.52, 1.78, 10.74], [2.52, 0.89, 11.99], [3.77, 0.0, 11.99], [3.77, 2.67, 13.25], [2.52, 1.78, 13.25], [2.52, 0.89, 14.51], [3.77, 0.0, 14.51], [3.77, 2.67, 15.76], [2.52, 1.78, 15.76], [2.52, 0.89, 17.02], [3.77, 0.0, 17.02], [3.77, 2.67, 18.27], [2.52, 1.78, 18.28], [2.52, 0.86, 19.58], [3.77, 0.0, 19.56], [3.76, 2.62, 20.68], [2.52, 1.9, 20.67], [3.77, 3.25, 7.34], [2.52, 1.2, 7.34], [3.77, 6.21, 8.25], [2.52, 5.36, 8.25], [2.52, 4.44, 9.48], [3.77, 3.56, 9.48], [3.77, 6.23, 10.74], [2.52, 5.34, 10.74], [2.52, 4.45, 11.99], [3.77, 3.56, 11.99], [3.77, 6.23, 13.25], [2.52, 5.34, 13.25], [2.52, 4.45, 14.51], [3.77, 3.56, 14.51], [3.77, 6.23, 15.76], [2.52, 5.34, 15.76], [2.52, 4.45, 17.02], [3.77, 3.56, 17.02], [3.77, 6.23, 18.29], [2.52, 5.34, 18.28], [2.52, 4.43, 19.56], [3.78, 3.57, 19.54], [3.78, 6.22, 20.85], [2.52, 5.4, 20.71], [3.77, 6.81, 7.34], [2.52, 4.76, 7.34], [2.45, 6.69, 43.1], [1.51, 0.36, 42.49], [2.58, 5.48, 42.42], [3.84, 4.98, 42.18], [2.03, 1.6, 42.04], [0.28, 7.09, 42.14], [0.88, 3.16, 41.75], [1.37, 4.92, 41.94], [0.07, 5.73, 41.64], [3.03, 1.31, 41.08], [3.99, 2.28, 40.81], [3.66, 4.22, 40.38], [3.02, 0.15, 40.42], [4.85, 5.73, 40.2], [0.95, 2.86, 39.82], [5.0, 1.93, 39.88], [4.12, 6.79, 39.55], [5.01, 0.78, 39.19], [2.46, 4.39, 38.92], [1.51, 3.34, 38.58], [2.46, 5.54, 38.23], [3.51, 6.4, 38.27], [2.27, 2.28, 37.9], [0.44, 3.77, 37.7], [1.19, 0.68, 37.6], [1.43, 5.88, 37.35], [0.52, 4.9, 36.97], [3.03, 2.56, 36.81], [3.95, 1.58, 36.43], [3.7, 6.78, 36.18], [2.95, 3.69, 36.07], [4.78, 5.18, 35.88], [0.99, 1.05, 35.58], [4.99, 1.93, 35.58], [4.04, 4.12, 35.18], [4.99, 3.05, 34.84], [2.47, 6.61, 34.66], [1.53, 0.56, 34.32], [2.48, 5.49, 33.92], [3.5, 4.6, 33.93], [2.27, 1.63, 33.63], [0.43, 0.13, 33.43], [1.19, 3.22, 33.33], [1.44, 5.14, 33.08], [0.51, 6.12, 32.7], [3.03, 1.34, 32.54], [3.95, 2.32, 32.15], [3.71, 4.24, 31.91], [2.96, 0.22, 31.81], [4.79, 5.84, 31.61], [0.99, 2.86, 31.31], [4.99, 1.98, 31.31], [4.05, 6.91, 30.91], [4.99, 0.86, 30.57], [2.47, 4.42, 30.39], [1.53, 3.35, 30.05], [2.48, 5.53, 29.65], [3.5, 6.42, 29.66], [2.27, 2.28, 29.36], [0.44, 3.77, 29.16], [1.19, 0.68, 29.06], [1.43, 5.88, 28.81], [0.52, 4.9, 28.43], [3.03, 2.56, 28.27], [3.95, 1.58, 27.89], [3.7, 6.78, 27.64], [2.95, 3.69, 27.53], [4.78, 5.2, 27.33], [1.01, 1.08, 27.01], [4.99, 1.93, 27.03], [4.03, 4.12, 26.65], [4.99, 3.08, 26.32], [2.47, 6.61, 26.14], [1.67, 0.66, 25.76], [2.45, 5.53, 25.36], [3.4, 4.56, 25.4], [2.55, 1.62, 25.18], [0.58, 0.33, 24.79], [1.52, 3.29, 25.18], [1.44, 5.27, 24.43], [0.52, 6.27, 24.14], [2.76, 1.68, 23.75], [4.02, 2.52, 23.54], [3.64, 4.35, 23.44], [2.82, 0.49, 22.96], [4.6, 6.01, 23.19], [1.43, 2.51, 23.36], [0.2, 2.02, 23.13], [3.92, 7.0, 22.32], [0.04, 1.03, 22.03]], "largest_force_eV_per_A": 0.069}, "spins_of_the_dangling_bonds": ["from a start with alternating spins, and in our DFT code's spheres, the 8 atoms with dangling bonds on C's joining face keep 0.26 µB, of both signs, when it's bare, and 0.02 to 0.29 µB, of both signs, in the joined cell", "spin on the dangling bonds of its joining face lowers C's bare slab by 0.30 J/m², once it's relaxed again", "starting the dangling bonds with spin lowers the joined cell by 0.42 J/m², once it's relaxed again"], "notes_on_the_results": {"warnings": ["Alone, the slab of C has states deep in its gap, as a face that isn't fully reconstructed does. Its bare levels, the dipole and the work may therefore be far from a real surface's, and so may the line-up where the crystals hardly bond.", "LiB₃O₅'s bare levels, and so the dipole, are those of its partly filled plane, and may be far from a real surface's. So may the line-up, where the crystals hardly bond.", "The dangling bonds' spins were started only in the collinear ways that the method names, on structures that were found without them. r²SCAN often favours magnetism too much, and the real face may have none.", "Another pair of endings ties with the first, in this ranking, in that before the spins were tried, or in the potential's alone, so its values could have come first."], "why_null": "Values of other_endings that aren't known to be sound are left out."}, "run_times": ["structure search with the learned potential PET-MAD and D3 (186 atoms): 921 s on 16 vCPUs (AMD EPYC).", "r²SCAN+rVV10 potentials and edges of a bulk crystal in our DFT code, 2 runs (2 to 36 atoms): 7 to 8 s each on 16 vCPUs (AMD EPYC).", "HSE06 band edges of a bulk crystal in our DFT code (2 atoms): 4 s on 16 vCPUs (AMD EPYC).", "HSE06 band edges of a bulk crystal in our DFT code (36 atoms): 11 s on 60 vCPUs (AMD EPYC).", "r²SCAN+rVV10 relaxation of a slab in our DFT code, 7 runs (90 to 186 atoms): 37 to 1,124 s each on 16 vCPUs (Intel Xeon).", "r²SCAN+rVV10 single point of a slab in our DFT code, 5 runs (90 to 186 atoms): 30 to 216 s each on 16 vCPUs (AMD EPYC, Intel Xeon).", "r²SCAN+rVV10 single point of a slab, from further starts of its spins, in our DFT code, 6 runs (96 to 186 atoms): 48 to 583 s each on 16 vCPUs (AMD EPYC, Intel Xeon).", "r²SCAN+rVV10 relaxation of a slab, from further starts of its spins, in our DFT code, 6 runs (96 to 186 atoms): 205 to 2,186 s each on 16 vCPUs (AMD EPYC, Intel Xeon).", "HSE06 band edges of C, at listed points and over the zone, in our DFT code (2 atoms): 6 s on 16 vCPUs (AMD EPYC).", "HSE06 band edges of LiB₃O₅, at listed points and over the zone, in our DFT code (36 atoms): 24 s on 16 vCPUs (AMD EPYC)."]}